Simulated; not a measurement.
{"property": "segregation of a dopant, solute or vacancy to a planar fault", "host": "RuAl", "host_structure": "B2", "fault": "antiphase boundary on (1 1 0), with a shift of 1/2[1 -1 1]", "guest": "Sc on a site of Ru", "series": ["Guests on sites of Ru at the antiphase boundary on (1 1 0), with a shift of 1/2[1 -1 1] in B2 RuAl"], "definition": "A segregation energy is that of the cell with the guest at a site, less that with it at the reference, 11.6 Å from the fault's middle. A negative one means that the fault binds the guest. As the clean fault relaxed, its two sides moved 0.6 Å sideways from the ideal structure's.", "method": "r²SCAN, with plane waves and PAW, in a fixed periodic cell of 132 sites, in which the faults lie 23 Å apart and the guest 8.4 Å from its images. The learned potential PET-MAD, which knows no charge, relaxed 15 starts, with the guest or its neighbours pushed off each site. r²SCAN relaxed every atom, from each ideal site, keeping each start's symmetry. The plane waves faded out smoothly about a cutoff of 450 eV, with Gaussian smearing of 0.2 eV, and energies are taken to zero width. It was relaxed on 3×3×1 k-points, and its energy is on 9×8×2. The DFT code's search for lower electronic states ran on each final structure, on the coarser mesh, and included magnetic ones. PBEsol and RPBE repeated the main sites as single points on r²SCAN's structures, at 360 and 360 eV. The structures were scaled by 0.998 for PBEsol and 1.013 for RPBE, which brings the pure host to that functional's own volume. There is no spin–orbit coupling, and no vibration or temperature. Neighbours are listed out to 3.15 Å, or to 1.22 times the nearest one's distance if that is more.", "known_errors": "These segregation energies haven't been checked against measurements. Wider or longer cells, or denser k-meshes, moved the energies of ten substitutional solutes in nonmagnetic elemental metals by 0.005 eV (5%) on average, and at most by 0.02. Larger cells weren't tried in compounds. A search with three times the starts and no symmetry changed one of 13 cases drawn at random, none of them an interstitial, by over 0.01 eV. That was Ni in TiN, by 0.06, which can leave its site in several directions. A metal's expansion is an estimate, corrected by the finer mesh's stress and a guessed stiffness, and can differ by 0.05 Å from its relaxed structure's.", "segregation_energy_on_the_site_nearest_the_fault's_middle_eV": {"r2SCAN": 0.104, "PBEsol": 0.055, "RPBE": 0.058}, "agreement": "The methods agree on the sign. They span 0.049, or 68% of their mean size.", "lowest_site_near_the_fault": {"height_ang": -5.28, "segregation_energy_eV": {"r2SCAN": -0.021, "PBEsol": -0.034, "RPBE": -0.026}}, "sites": [{"height_ang": -0.97, "segregation_energy_eV": {"r2SCAN": 0.104, "PBEsol": 0.055, "RPBE": 0.058}, "r2SCAN": {"without_the_guest": {"neighbours_ang": "2 Al at 2.578, 2 Al at 2.598, 2 Ru at 2.627, 2 Al at 2.670, 1 Al at 2.761, 2 Ru at 2.983, 1 Ru at 3.026, 1 Ru at 3.058"}, "neighbours_ang": "2 Ru at 2.662, 2 Al at 2.704, 2 Al at 2.798, 2 Al at 2.816, 1 Ru at 2.861, 1 Al at 2.897, 2 Ru at 2.978, 1 Ru at 3.038", "move_off_the_site_ang": 0.08, "segregation_on_the_coarser_mesh_eV": 0.14}}, {"height_ang": -3.16, "segregation_energy_eV": {"r2SCAN": 0.172, "PBEsol": 0.145, "RPBE": 0.158}, "r2SCAN": {"without_the_guest": {"neighbours_ang": "2 Al at 2.525, 4 Al at 2.583, 2 Al at 2.588, 3 Ru at 2.983, 1 Ru at 2.998, 1 Ru at 3.026, 1 Ru at 3.058"}, "neighbours_ang": "2 Al at 2.747, 2 Al at 2.753, 4 Al at 2.765, 1 Ru at 2.848, 2 Ru at 2.857, 1 Ru at 2.863, 1 Ru at 3.002, 1 Ru at 3.061", "move_off_the_site_ang": 0.05, "segregation_on_the_coarser_mesh_eV": 0.193}}, {"height_ang": -5.28, "segregation_energy_eV": {"r2SCAN": -0.021, "PBEsol": -0.034, "RPBE": -0.026}, "r2SCAN": {"without_the_guest": {"neighbours_ang": "2 Al at 2.574, 4 Al at 2.580, 2 Al at 2.585, 3 Ru at 2.982, 2 Ru at 2.986, 1 Ru at 2.998"}, "neighbours_ang": "2 Al at 2.760, 2 Al at 2.766, 4 Al at 2.774, 2 Ru at 2.843, 1 Ru at 2.877, 1 Ru at 2.888, 1 Ru at 2.909, 1 Ru at 2.919", "move_off_the_site_ang": 0.02, "segregation_on_the_coarser_mesh_eV": -0.046}}, {"height_ang": -9.5, "segregation_energy_eV": {"r2SCAN": -0.017}, "r2SCAN": {"without_the_guest": {"neighbours_ang": "8 Al at 2.584, 5 Ru at 2.982, 1 Ru at 2.985"}, "neighbours_ang": "3 Al at 2.765, 1 Al at 2.768, 4 Al at 2.779, 2 Ru at 2.840, 1 Ru at 2.887, 3 Ru at 2.898", "move_off_the_site_ang": 0.0, "segregation_on_the_coarser_mesh_eV": -0.036}}, {"height_ang": -11.61, "role": "the reference", "stands_at_eV": 0.0, "r2SCAN": {"without_the_guest": {"neighbours_ang": "8 Al at 2.583, 6 Ru at 2.983"}, "neighbours_ang": "4 Al at 2.763, 4 Al at 2.776, 2 Ru at 2.845, 2 Ru at 2.893, 2 Ru at 2.900", "move_off_the_site_ang": 0.0, "bader_charge_e": 1.42}}], "relaxation_volume_at_the_reference_from_the_cell's_pressure_r2SCAN_ang3": 8.7, "clean_fault_r2SCAN": {"energy_mJ_per_m2": 610, "expansion_along_the_normal_ang": 0.17, "volume_for_each_site_ang3": 13.37}, "perfect_crystal_r2SCAN": {"space_group": "Pm-3m (221)", "unstrained_cell_to_which_the_indices_refer": {"a_ang": 2.983, "b_ang": 2.983, "c_ang": 2.983, "alpha": 90.0, "beta": 90.0, "gamma": 90.0}, "bulk_modulus_at_fixed_shape_and_sites_GPa": 220}, "structures_r2SCAN": {"about": "The atoms are those nearest the guest, in Å from it, with z along the fault's normal.", "cell_ang": [[0.0, 8.438, 0.0], [-8.95, 0.0, 0.0], [-1.492, 0.559, 23.374]], "at_a_height_of_-0.97_ang": ["Sc 0.000 0.000 0.000", "Ru 1.532 0.439 2.131", "Ru -1.540 0.435 2.128", "Al -1.612 2.167 -0.104", "Al 1.614 2.167 -0.103", "Al -1.605 -2.285 -0.175", "Al 1.609 -2.284 -0.176", "Al 1.580 -0.112 -2.328", "Al -1.579 -0.111 -2.329", "Ru 0.001 1.960 -2.084", "Al -0.003 -1.678 2.362", "Ru -2.974 -0.091 -0.057", "Ru 2.978 -0.089 -0.052", "Ru 0.000 -2.171 -2.125", "Al -0.005 2.495 2.234", "Al 2.970 -1.682 2.254", "Al -2.981 -1.680 2.253", "Ru 0.002 4.156 0.000", "Ru 2.985 2.012 -2.204", "Ru -2.985 2.011 -2.205", "Ru 0.001 -0.096 -4.312", "Al -0.006 0.460 4.298", "Ru 2.998 -2.226 -2.232", "Ru -2.995 -2.228 -2.233", "Al 2.995 2.559 2.275", "Al -3.002 2.556 2.275", "Ru 1.477 -3.775 2.111", "Ru -1.483 -3.774 2.113"], "at_the_reference": ["Sc 0.000 0.000 0.000", "Al -1.592 2.258 0.000", "Al -1.592 -2.258 0.000", "Al 1.592 2.258 0.000", "Al 1.592 -2.258 0.000", "Al -1.591 -0.003 2.274", "Al 1.591 0.003 -2.274", "Al -1.593 0.003 -2.276", "Al 1.593 -0.003 2.276", "Ru 2.845 0.000 0.002", "Ru -2.845 0.000 -0.002", "Ru -0.003 -2.040 -2.052", "Ru 0.003 2.040 2.052", "Ru -0.003 2.048 -2.053", "Ru 0.003 -2.048 2.053", "Ru 0.000 -4.219 0.000", "Ru -2.987 2.109 2.120", "Ru 2.987 -2.109 -2.120", "Ru -2.987 -2.116 2.120", "Ru 2.987 2.116 -2.120", "Ru 2.993 2.108 2.121", "Ru -2.993 -2.108 -2.121", "Ru -2.992 2.116 -2.121", "Ru 2.992 -2.116 2.121", "Ru -0.003 0.003 -4.247", "Ru 0.003 -0.003 4.247"]}, "run_times": ["r²SCAN relaxation of the perfect crystal, in the DFT code (2 atoms): 15 s on 8 vCPUs (AMD EPYC).", "a search of a boundary's structures on the learned potential PET-MAD (22 atoms): 35 s on 16 vCPUs (Intel Xeon).", "r²SCAN relaxation of a fault, with single points of it and of the perfect crystal, in the DFT code (22 atoms): 581 s on 16 vCPUs (AMD EPYC).", "a search of a guest's sites and forms on the learned potential PET-MAD (132 atoms): 44 s on 16 vCPUs (AMD EPYC).", "r²SCAN runs of the wide cell without a guest, in the DFT code, 2 runs (132 atoms): 280 to 456 s each on 16 vCPUs (AMD EPYC).", "r²SCAN relaxation and single point of a guest at one site, in the DFT code, 5 runs (132 atoms): 1,213 to 1,704 s each on 16 vCPUs (AMD EPYC, Intel Xeon).", "PBEsol search for the perfect crystal's volume, in the DFT code (2 atoms): 6 s on 8 vCPUs (AMD EPYC).", "PBEsol single points on r²SCAN's structures, in the DFT code, 4 runs (132 atoms): 356 to 611 s each on 16 vCPUs (AMD EPYC, Intel Xeon).", "RPBE search for the perfect crystal's volume, in the DFT code (2 atoms): 9 s on 8 vCPUs (AMD EPYC).", "RPBE single points on r²SCAN's structures, in the DFT code, 4 runs (132 atoms): 411 to 605 s each on 16 vCPUs (AMD EPYC)."]}